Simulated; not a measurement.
{"material": "P-6m2 TaN(10-10) on Fm-3m GeTe(100)", "family": "metals on semiconductors and insulators", "design": {"substrate": "GeTe Fm-3m", "film": "TaN P-6m2", "fit": 1}, "method": "One abrupt interface between two stoichiometric slabs in vacuum, at 0 K, with the film strained to the substrate. Indices are on the axes of each space group's standard setting. Each crystal was relaxed beforehand in r²SCAN+rVV10 in VASP. The learned potential PET-MAD ranked its faces and endings, and with D3 chose the arrangement, and but for magnetic metals and some other magnets set the film's thinning and inner displacements and each slab's far face, which DFT holds as they are. r²SCAN+rVV10 in our DFT code (PAW, 480 eV, dipole correction) relaxed up to 6 Å on each side of the interface, and the same atoms of each slab alone, for up to three pairs of endings. The values are those of the pair with the highest work of separation less the cost of its two cuts, which is the potential's less what the bare slabs gain in DFT. Band edges are those of the unstrained bulk crystals in HSE06, plus any spin–orbit shift from r²SCAN in VASP, lined up by the atoms' potentials in each slab's middle, and followed to the interface along any field there.", "check_against_measurements": {"summary": "The barriers were compared with published measurements on 249 pairs, whatever face was measured and with a pair's two barriers related by its measured gap, and were 0.45 eV off for electrons and 0.53 for holes (root mean square), with the largest misses on wide gaps. Their differences between two substrates under one metal beat predicting none, though for electrons only narrowly without the gaps of over 5 eV, but those between two metals on one substrate didn't: they were 0.44 eV off against 0.38, though 70% of those measured at 0.2 eV or more had the right sign. The works were compared with those of 62 pairs, mostly from liquid drops on ceramics or glass and then raised by 28% (the median by which the solid metals' calculated surface energies exceed their liquids' measured surface tensions), and were 0.76 J/m² too high on average, most of all on nitrides, SiC and diamond, and their differences were worse than predicting none (1.04 against 0.54 J/m²). The dipole is unchecked. Where two metals' barriers were calculated to differ by 0.65 eV or more, the measured difference was typically a third of that, so a ranking of metals is the calculation's, and may not hold in real contacts. The 25 electron barriers that were calculated at 0.6 eV or less, with 1.5 eV or more for holes, were 0.5 eV too low on average. About a fifth of the library was added after this comparison: most of its magnets, ordered alloys and semimetals, every crystal of over 24 atoms, and those with Pr, Nd or a noble gas. Eleven electron barriers with those metals, seven of them Cr's, were then 0.77 eV off, or 0.43 without Cr on BN, which was 2.2 eV too low. Three more were stopped unfinished.", "properties": {"electron barrier": {"bar": "missed, with an error in a change of substrate of 0.63 eV, against a bar of 0.40 and 1.31 for predicting no change", "least_change_taken_as_resolved": "0.65 eV"}, "hole barrier": {"bar": "missed, with an error in a change of substrate of 0.80 eV, against a bar of 0.40 and 1.71 for predicting no change", "least_change_taken_as_resolved": "0.8 eV"}}, "failed": {"a barrier's change between two metals on one substrate": "an error of 0.44 eV, against a bar of 0.40 and 0.38 for predicting no change", "work of separation": "an error in a change of 1.04 J/m², against a bar of 0.45 and 0.54 for predicting no change"}}, "known_limit": "Against measurements of liquid metals on crystals with a gap, this method's works of separation did worse than predicting no change. They are those of ideal, clean faces, and can be many times the measured ones, above all on diamond, SiC and nitrides. Our DFT code often warns that a k-mesh, which is shifted off Γ, lacks the crystal's symmetry. For 107 bulk crystals with that warning, the HSE06 gaps were within 0.1 eV of VASP's. Its effect on the slabs is untested.", "warnings": ["Spin–orbit coupling may close or invert GeTe's gap, which these edges don't allow for, so they may be out by a few tenths of an eV.", "Nothing tests how far the two crystals would react in time, or whether this interface could be grown. Other faces, endings or oxygen contents can give very different values."], "caution": "Some of these results are doubtful; see the notes after them.", "substrate": {"formula": "GeTe", "space_group": "Fm-3m", "lattice_lengths_A": [5.945, 5.945, 5.945], "face": "(100)", "cells_in_the_ending": 1, "outer_planes_before_relaxing": "GeTe, GeTe at 3.0 Å", "on_the_relaxed_bare_face": "each element's outermost atom lies at a depth of 0.0 Å for Te and 0.2 Å for Ge", "hse06_gap_eV": 0.28, "r2scan_rvv10_gap_without_spin_orbit_coupling_eV": 0.12, "spin_orbit_coupling_included": true, "bare_ionisation_energy_eV": 4.28, "bare_electron_affinity_eV": 4.0}, "film": {"formula": "TaN", "space_group": "P-6m2", "lattice_lengths_A": [2.931, 2.931, 2.881], "face": "(10-10)", "cells_in_the_ending": 1, "outer_planes_before_relaxing": "N, Ta at 0.8 Å, N at 2.5 Å", "on_the_relaxed_bare_face": "each element's outermost atom lies at a depth of 0.0 Å for N and 0.6 Å for Ta", "note": "The lattice lengths are the unstrained crystal's, and the bare levels the strained film's.", "bare_work_function_eV": 5.37}, "fit": "2 cells of TaN(10-10) on 1 of GeTe(100), with [1-21-3] along [011], in 17.7 Å² and 36 atoms; the film is strained by +3.2% and +1.4% in the plane and −0.7% along its normal", "values": {"electron_barrier_eV": 0.65, "hole_barrier_eV": -0.36, "work_of_separation_J_per_m2": 0.95, "shortest_distance_across_A": 2.08, "interface_dipole_eV": 0.73}, "standard_errors": {"electron_barrier_eV": 0.36, "hole_barrier_eV": 0.36, "interface_dipole_eV": 0.36}, "definitions": {"electron_barrier_eV": "The substrate's conduction edge less the Fermi level.", "hole_barrier_eV": "The Fermi level less the substrate's valence edge.", "work_of_separation_J_per_m2": "The energy to part the interface into two relaxed slabs, with the film still strained.", "shortest_distance_across_A": "The shortest distance between an atom of the substrate and one of the film.", "interface_dipole_eV": "How far joining raises the film's levels against the substrate's, from where a common vacuum level puts them.", "standard_errors": "Rough allowances for tied endings, a field in a slab, charge in r²SCAN's bands or a semimetal's gap on the k-mesh. They aren't statistical, and leave out the method's own error."}, "search": ["the learned potential PET-MAD, with D3's dispersion, relaxed 32 placings, and has a work of separation of 0.92 J/m² for this one", "GeTe ends, before relaxing and in one cell of its face, in GeTe, GeTe at 3.0 Å", "TaN ends, before relaxing and in one cell of its face, in N, Ta at 0.8 Å, N at 2.5 Å"], "other_endings": [], "bonding": "shortest distance across 2.08 Å (N–Ge, the film's atom first); contacts within 1.17 times their covalent radii and 0.7 Å of both atoms' shortest: N–Ge 5.7 per nm² at 2.08 Å, Ta–Te 5.7 per nm² at 3.54 Å", "structure": {"cell_A": [[4.204, 0.0, 0.0], [0.0, 4.204, 0.0], [0.0, 0.0, 48.0]], "symbols": "Ge Te Ge Te Ge Te Ge Te Ge Te Ge Te Ge Te Ge Te Ta N Ta N Ta N Ta N Ta N Ta N Ta N Ta N Ta N Ta N", "substrate_atoms": 16, "positions_from_the_learned_potential_A": [[2.1, 2.27, 7.05], [0.0, 4.08, 6.87], [4.2, 0.09, 9.71], [2.1, 2.0, 9.83], [2.1, 2.1, 12.85], [0.0, 0.0, 12.85], [0.0, 0.0, 15.82], [2.1, 2.1, 15.82], [2.1, 2.1, 18.79], [0.0, 0.0, 18.79], [0.0, 0.0, 21.77], [2.1, 2.1, 21.77], [2.1, 2.36, 24.78], [4.2, 4.19, 24.71], [4.2, 3.2, 28.52], [2.1, 1.79, 27.56], [2.11, 2.27, 41.13], [0.01, 2.26, 40.36], [1.06, 3.31, 38.67], [3.16, 3.31, 37.82], [2.11, 2.26, 36.15], [0.01, 2.26, 35.31], [1.07, 3.31, 33.62], [3.17, 3.3, 32.81], [0.02, 0.15, 31.07], [0.02, 2.26, 30.39], [0.01, 0.16, 41.13], [2.11, 0.16, 40.36], [3.16, 1.21, 38.67], [1.06, 1.21, 37.82], [0.01, 0.16, 36.15], [2.11, 0.16, 35.31], [3.16, 1.21, 33.63], [1.07, 1.22, 32.81], [2.12, 2.26, 31.07], [2.12, 0.14, 30.47]], "relaxed_positions_A": [[2.1, 2.27, 7.05], [0.0, 4.08, 6.87], [4.2, 0.09, 9.71], [2.1, 2.0, 9.83], [2.1, 2.1, 12.85], [0.0, 0.0, 12.85], [0.0, 0.0, 15.82], [2.1, 2.1, 15.82], [2.1, 2.1, 18.79], [0.0, 0.0, 18.79], [0.0, 0.0, 21.77], [2.1, 2.1, 21.77], [2.11, 2.37, 24.73], [4.21, 4.25, 24.69], [4.22, 3.18, 28.52], [2.12, 1.75, 27.55], [2.11, 2.26, 41.1], [0.0, 2.25, 40.33], [1.06, 3.3, 38.64], [3.15, 3.3, 37.8], [2.11, 2.25, 36.13], [0.01, 2.25, 35.29], [1.06, 3.3, 33.61], [3.16, 3.29, 32.78], [0.0, 0.15, 31.06], [0.01, 2.26, 30.38], [0.01, 0.15, 41.1], [2.11, 0.15, 40.33], [3.16, 1.2, 38.64], [1.05, 1.2, 37.8], [0.01, 0.15, 36.13], [2.11, 0.15, 35.29], [3.16, 1.2, 33.61], [1.06, 1.21, 32.77], [2.1, 2.25, 31.06], [2.1, 0.12, 30.46]], "largest_force_eV_per_A": 0.015}, "notes_on_the_results": {"warnings": ["The Fermi level has reached r²SCAN's own valence band, whose carriers hold it back, so the barriers are less sure. The edges are read just behind the relaxed atoms.", "A negative barrier's size isn't reliable, since the edges were corrected after the charge had settled, and the k-mesh misses the band's extremum. It means that there is little or no barrier, and that the other is about the gap.", "The joined cell has rearranged, moving an atom of Ge in GeTe by 1.3 Å, and another search could end elsewhere."]}, "run_times": ["structure search with the learned potential PET-MAD and D3 (36 atoms): 103 s on 16 vCPUs (AMD EPYC).", "r²SCAN+rVV10 potentials and edges of a bulk crystal in our DFT code (2 atoms): 3 s on 16 vCPUs (AMD EPYC).", "HSE06 band edges of a bulk crystal in our DFT code (2 atoms): 5 s on 16 vCPUs (AMD EPYC).", "r²SCAN+rVV10 relaxation of a slab in our DFT code, 3 runs (16 to 36 atoms): 21 to 63 s each on 16 vCPUs (AMD EPYC).", "r²SCAN+rVV10 single point of a slab in our DFT code, 3 runs (16 to 36 atoms): 16 to 156 s each on 16 vCPUs (AMD EPYC, Intel Xeon)."]}